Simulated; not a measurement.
{"material": "Pnma Pd₃B(010) on Fm-3m Na₂Se(111)", "family": "metals on semiconductors and insulators", "design": {"substrate": "Na2Se", "film": "Pd3B", "fit": 1}, "method": "One abrupt interface between two stoichiometric slabs in vacuum, at 0 K, with the film strained to the substrate. Indices are on the axes of each space group's standard setting. Each crystal was relaxed beforehand in r²SCAN+rVV10 in VASP. The learned potential PET-MAD ranked its faces and endings, and with D3 chose the arrangement, and but for magnetic metals and some other magnets set the film's thinning and inner displacements and each slab's far face, which DFT holds as they are. r²SCAN+rVV10 in our DFT code (PAW, 480 eV, dipole correction) relaxed up to 6 Å on each side of the interface, and the same atoms of each slab alone, for up to three pairs of endings. The values are those of the pair with the highest work of separation less the cost of its two cuts, which is the potential's less what the bare slabs gain in DFT. Band edges are those of the unstrained bulk crystals in HSE06, plus any spin–orbit shift from r²SCAN in VASP, lined up by the atoms' potentials in each slab's middle, and followed to the interface along any field there.", "check_against_measurements": {"summary": "The barriers were compared with published measurements on 249 pairs, whatever face was measured and with a pair's two barriers related by its measured gap, and were 0.45 eV off for electrons and 0.53 for holes (root mean square), with the largest misses on wide gaps. Their differences between two substrates under one metal beat predicting none, though for electrons only narrowly without the gaps of over 5 eV, but those between two metals on one substrate didn't: they were 0.44 eV off against 0.38, though 70% of those measured at 0.2 eV or more had the right sign. The works were compared with those of 62 pairs, mostly from liquid drops on ceramics or glass and then raised by 28% (the median by which the solid metals' calculated surface energies exceed their liquids' measured surface tensions), and were 0.76 J/m² too high on average, most of all on nitrides, SiC and diamond, and their differences were worse than predicting none (1.04 against 0.54 J/m²). The dipole is unchecked. Where two metals' barriers were calculated to differ by 0.65 eV or more, the measured difference was typically a third of that, so a ranking of metals is the calculation's, and may not hold in real contacts. The 25 electron barriers that were calculated at 0.6 eV or less, with 1.5 eV or more for holes, were 0.5 eV too low on average. About a fifth of the library was added after this comparison: most of its magnets, ordered alloys and semimetals, every crystal of over 24 atoms, and those with Pr, Nd or a noble gas. Eleven electron barriers with those metals, seven of them Cr's, were then 0.77 eV off, or 0.43 without Cr on BN, which was 2.2 eV too low. Three more were stopped unfinished.", "properties": {"electron barrier": {"bar": "missed, with an error in a change of substrate of 0.63 eV, against a bar of 0.40 and 1.31 for predicting no change", "least_change_taken_as_resolved": "0.65 eV"}, "hole barrier": {"bar": "missed, with an error in a change of substrate of 0.80 eV, against a bar of 0.40 and 1.71 for predicting no change", "least_change_taken_as_resolved": "0.8 eV"}}, "failed": {"a barrier's change between two metals on one substrate": "an error of 0.44 eV, against a bar of 0.40 and 0.38 for predicting no change", "work of separation": "an error in a change of 1.04 J/m², against a bar of 0.45 and 0.54 for predicting no change"}}, "known_limit": "Against measurements of liquid metals on crystals with a gap, this method's works of separation did worse than predicting no change. They are those of ideal, clean faces, and can be many times the measured ones, above all on diamond, SiC and nitrides. Our DFT code often warns that a k-mesh, which is shifted off Γ, lacks the crystal's symmetry. For 107 bulk crystals with that warning, the HSE06 gaps were within 0.1 eV of VASP's. Its effect on the slabs is untested.", "warnings": ["Nothing tests how far the two crystals would react in time, or whether this interface could be grown. Other faces, endings or oxygen contents can give very different values."], "caution": "Some of these results are doubtful; see the notes after them.", "substrate": {"formula": "Na2Se", "space_group": "Fm-3m", "lattice_lengths_A": [6.736, 6.736, 6.736], "face": "(111)", "cells_in_the_ending": 1, "outer_planes_before_relaxing": "Na, Se at 1.0 Å, Na at 1.9 Å", "on_the_relaxed_bare_face": "each element's outermost atom lies at a depth of 0.0 Å for Na and 0.8 Å for Se", "hse06_gap_eV": 2.95, "r2scan_rvv10_gap_without_spin_orbit_coupling_eV": 2.66, "spin_orbit_coupling_included": true, "bare_ionisation_energy_eV": 4.52, "bare_electron_affinity_eV": 1.57}, "film": {"formula": "Pd3B", "space_group": "Pnma", "lattice_lengths_A": [5.474, 7.608, 4.852], "face": "(010)", "cells_in_the_ending": 1, "outer_planes_before_relaxing": "Pd₂, Pd₂B₂ at 1.4 Å, Pd₂ at 2.7 Å", "on_the_relaxed_bare_face": "each element's outermost atom lies at a depth of 0.0 Å for Pd and 1.3 Å for B", "note": "The lattice lengths are the unstrained crystal's, and the bare levels the strained film's.", "bare_work_function_eV": 4.39}, "fit": "3 cells of Pd₃B(010) on 4 of Na₂Se(111), with [001] along [10-1], in 78.6 Å² and 156 atoms; the film is strained by +0.5% and −1.8% in the plane and +1.3% along its normal", "values": {"electron_barrier_eV": 0.54, "hole_barrier_eV": 2.41, "work_of_separation_J_per_m2": 1.02, "shortest_distance_across_A": 2.63, "interface_dipole_eV": 2.27}, "standard_errors": {}, "definitions": {"electron_barrier_eV": "The substrate's conduction edge less the Fermi level.", "hole_barrier_eV": "The Fermi level less the substrate's valence edge.", "work_of_separation_J_per_m2": "The energy to part the interface into two relaxed slabs, with the film still strained.", "shortest_distance_across_A": "The shortest distance between an atom of the substrate and one of the film.", "interface_dipole_eV": "How far joining raises the film's levels against the substrate's, from where a common vacuum level puts them."}, "search": ["the learned potential PET-MAD, with D3's dispersion, relaxed 32 placings, and has a work of separation of 1.14 J/m² for this one", "Na₂Se ends, before relaxing and in one cell of its face, in Na, Se at 1.0 Å, Na at 1.9 Å", "Pd₃B ends, before relaxing and in one cell of its face, in Pd₂, Pd₂B₂ at 1.4 Å, Pd₂ at 2.7 Å"], "other_endings": [], "bonding": "shortest distance across 2.63 Å (Pd–Na, the film's atom first); contacts within 1.17 times their covalent radii and 0.7 Å of both atoms' shortest: Pd–Na 22.9 per nm² at 2.63–3.23 Å, Pd–Se 6.4 per nm² at 2.64–2.76 Å", "structure": {"cell_A": [[4.763, 0.0, 0.0], [0.0, 16.499, 0.0], [0.0, 0.0, 48.0]], "symbols": "Na Se Na Na Se Na Na Se Na Na Se Na Na Se Na Na Se Na Na Se Na Na Se Na Na Se Na Na Se Na Na Se Na Na Se Na Na Se Na Na Se Na Na Se Na Na Se Na Na Se Na Na Se Na Na Se Na Na Se Na Pd Pd Pd Pd B B Pd Pd Pd Pd Pd Pd B B Pd Pd Pd Pd Pd Pd B B Pd Pd Pd Pd Pd Pd B B Pd Pd Pd Pd Pd Pd B B Pd Pd Pd Pd Pd Pd B B Pd Pd Pd Pd Pd Pd B B Pd Pd Pd Pd Pd Pd B B Pd Pd Pd Pd Pd Pd B B Pd Pd Pd Pd Pd Pd B B Pd Pd Pd Pd Pd Pd B B Pd Pd Pd Pd Pd Pd B B Pd Pd", "substrate_atoms": 60, "positions_from_the_learned_potential_A": [[2.39, 1.38, 7.46], [0.01, 2.75, 8.33], [0.01, 0.01, 9.35], [4.76, 2.75, 11.28], [0.0, 0.0, 12.25], [2.38, 1.37, 13.23], [0.0, 0.0, 15.17], [2.38, 1.37, 16.14], [0.0, 2.75, 17.11], [2.38, 1.37, 19.06], [0.0, 2.75, 20.03], [4.76, 0.03, 20.98], [4.75, 2.87, 22.92], [0.34, 0.15, 23.91], [2.89, 1.57, 24.83], [0.0, 5.5, 7.46], [2.39, 6.88, 8.33], [2.39, 4.13, 9.35], [2.38, 6.87, 11.28], [2.38, 4.12, 12.25], [0.0, 5.5, 13.23], [2.38, 4.12, 15.17], [0.0, 5.5, 16.14], [2.38, 6.87, 17.11], [0.0, 5.5, 19.06], [2.38, 6.87, 20.03], [2.36, 4.13, 20.95], [2.49, 6.8, 22.83], [2.16, 4.21, 23.96], [4.3, 5.66, 24.94], [2.39, 9.63, 7.46], [0.01, 11.0, 8.33], [0.01, 8.26, 9.35], [4.76, 11.0, 11.28], [0.0, 8.25, 12.25], [2.38, 9.62, 13.23], [0.0, 8.25, 15.17], [2.38, 9.62, 16.14], [0.0, 11.0, 17.11], [2.38, 9.62, 19.06], [0.0, 11.0, 20.03], [0.03, 8.27, 20.92], [4.71, 11.08, 23.1], [0.33, 8.19, 23.77], [2.91, 9.26, 24.84], [0.0, 13.75, 7.46], [2.39, 15.12, 8.33], [2.39, 12.38, 9.35], [2.38, 15.12, 11.28], [2.38, 12.37, 12.25], [0.0, 13.75, 13.23], [2.38, 12.37, 15.17], [0.0, 13.75, 16.14], [2.38, 15.12, 17.11], [0.0, 13.75, 19.06], [2.38, 15.12, 20.03], [2.36, 12.3, 21.0], [2.18, 14.94, 22.81], [2.2, 12.3, 24.13], [3.6, 14.56, 25.2], [3.94, 6.08, 40.54], [3.19, 3.33, 40.54], [1.59, 6.9, 39.27], [0.78, 4.15, 39.27], [2.72, 4.97, 39.23], [4.41, 2.23, 39.23], [3.23, 3.4, 37.84], [3.91, 6.15, 37.84], [1.53, 5.34, 36.78], [0.85, 2.59, 36.78], [3.13, 1.82, 35.41], [4.01, 4.58, 35.41], [2.04, 3.76, 35.41], [0.34, 6.51, 35.41], [0.83, 2.57, 34.04], [1.54, 5.32, 34.04], [3.93, 6.12, 32.93], [3.22, 3.37, 32.93], [1.63, 6.86, 31.56], [0.75, 4.12, 31.56], [2.72, 4.93, 31.56], [4.42, 2.18, 31.56], [3.2, 3.36, 30.2], [3.94, 6.11, 30.19], [1.58, 5.33, 29.08], [0.81, 2.58, 29.14], [3.09, 1.76, 27.76], [4.06, 4.52, 27.76], [2.08, 3.68, 27.79], [0.39, 6.43, 27.66], [0.77, 2.56, 26.41], [1.73, 5.22, 26.4], [3.94, 11.58, 40.54], [3.19, 8.83, 40.54], [1.59, 12.4, 39.27], [0.78, 9.65, 39.27], [2.72, 10.47, 39.23], [4.41, 7.73, 39.23], [3.23, 8.9, 37.84], [3.91, 11.65, 37.84], [1.53, 10.84, 36.78], [0.85, 8.09, 36.78], [3.13, 7.32, 35.41], [4.01, 10.07, 35.41], [2.04, 9.26, 35.41], [0.34, 12.01, 35.41], [0.83, 8.07, 34.04], [1.54, 10.82, 34.04], [3.93, 11.62, 32.93], [3.22, 8.87, 32.93], [1.63, 12.36, 31.56], [0.75, 9.62, 31.56], [2.72, 10.43, 31.56], [4.42, 7.68, 31.56], [3.23, 8.84, 30.18], [3.93, 11.6, 30.19], [1.54, 10.79, 29.1], [0.86, 8.05, 29.01], [3.18, 7.27, 27.67], [3.97, 10.01, 27.71], [2.01, 9.23, 27.66], [0.33, 11.95, 27.8], [0.8, 8.05, 26.31], [1.5, 10.88, 26.38], [3.94, 0.58, 40.54], [3.19, 14.33, 40.54], [1.59, 1.4, 39.27], [0.78, 15.15, 39.27], [2.72, 15.97, 39.23], [4.41, 13.22, 39.23], [3.23, 14.39, 37.84], [3.91, 0.65, 37.84], [1.53, 16.34, 36.78], [0.85, 13.59, 36.78], [3.13, 12.82, 35.41], [4.01, 15.57, 35.41], [2.04, 14.76, 35.41], [0.34, 1.01, 35.41], [0.83, 13.57, 34.04], [1.54, 16.32, 34.04], [3.93, 0.62, 32.93], [3.22, 14.37, 32.93], [1.63, 1.36, 31.56], [0.75, 15.11, 31.56], [2.72, 15.93, 31.56], [4.42, 13.18, 31.56], [3.21, 14.34, 30.21], [3.91, 0.6, 30.2], [1.5, 16.33, 29.05], [0.85, 13.58, 29.07], [3.22, 12.78, 27.75], [3.89, 15.53, 27.79], [1.97, 14.76, 27.68], [0.28, 1.02, 27.77], [1.02, 13.47, 26.33], [1.28, 16.27, 26.31]], "relaxed_positions_A": [[2.39, 1.38, 7.46], [0.01, 2.75, 8.33], [0.01, 0.01, 9.35], [4.76, 2.75, 11.28], [0.0, 0.0, 12.25], [2.38, 1.37, 13.23], [0.0, 0.0, 15.17], [2.38, 1.37, 16.14], [0.0, 2.75, 17.11], [2.38, 1.37, 19.06], [0.0, 2.75, 20.03], [4.76, 0.04, 21.04], [4.74, 2.88, 22.96], [0.35, 0.16, 23.93], [2.92, 1.58, 24.91], [0.0, 5.5, 7.46], [2.39, 6.88, 8.33], [2.39, 4.13, 9.35], [2.38, 6.87, 11.28], [2.38, 4.12, 12.25], [0.0, 5.5, 13.23], [2.38, 4.12, 15.17], [0.0, 5.5, 16.14], [2.38, 6.87, 17.11], [0.0, 5.5, 19.06], [2.38, 6.87, 20.03], [2.35, 4.13, 21.0], [2.52, 6.8, 22.87], [2.17, 4.21, 23.97], [4.31, 5.66, 24.99], [2.39, 9.63, 7.46], [0.01, 11.0, 8.33], [0.01, 8.26, 9.35], [4.76, 11.0, 11.28], [0.0, 8.25, 12.25], [2.38, 9.62, 13.23], [0.0, 8.25, 15.17], [2.38, 9.62, 16.14], [0.0, 11.0, 17.11], [2.38, 9.62, 19.06], [0.0, 11.0, 20.03], [0.04, 8.28, 20.97], [4.7, 11.06, 23.2], [0.35, 8.19, 23.79], [2.94, 9.23, 24.94], [0.0, 13.75, 7.46], [2.39, 15.12, 8.33], [2.39, 12.38, 9.35], [2.38, 15.12, 11.28], [2.38, 12.37, 12.25], [0.0, 13.75, 13.23], [2.38, 12.37, 15.17], [0.0, 13.75, 16.14], [2.38, 15.12, 17.11], [0.0, 13.75, 19.06], [2.38, 15.12, 20.03], [2.36, 12.29, 21.07], [2.2, 14.94, 22.86], [2.18, 12.32, 24.19], [3.62, 14.56, 25.26], [3.95, 6.12, 40.6], [3.2, 3.37, 40.6], [1.6, 6.94, 39.33], [0.79, 4.19, 39.33], [2.74, 5.01, 39.3], [4.42, 2.26, 39.3], [3.24, 3.43, 37.91], [3.92, 6.18, 37.91], [1.54, 5.37, 36.84], [0.86, 2.63, 36.84], [3.14, 1.86, 35.47], [4.02, 4.61, 35.47], [2.05, 3.8, 35.47], [0.35, 6.54, 35.47], [0.84, 2.61, 34.1], [1.55, 5.36, 34.1], [3.94, 6.15, 32.99], [3.23, 3.41, 32.99], [1.64, 6.9, 31.62], [0.76, 4.15, 31.62], [2.73, 4.97, 31.62], [4.44, 2.22, 31.62], [3.21, 3.37, 30.26], [3.96, 6.12, 30.26], [1.6, 5.36, 29.14], [0.82, 2.6, 29.19], [3.1, 1.77, 27.83], [4.08, 4.54, 27.83], [2.12, 3.7, 27.88], [0.4, 6.44, 27.75], [0.8, 2.57, 26.49], [1.74, 5.22, 26.45], [3.95, 11.62, 40.6], [3.2, 8.87, 40.6], [1.6, 12.44, 39.33], [0.79, 9.69, 39.33], [2.74, 10.51, 39.3], [4.42, 7.76, 39.3], [3.24, 8.93, 37.91], [3.92, 11.68, 37.91], [1.54, 10.87, 36.84], [0.86, 8.12, 36.84], [3.14, 7.36, 35.47], [4.02, 10.11, 35.47], [2.05, 9.29, 35.47], [0.35, 12.04, 35.47], [0.84, 8.11, 34.1], [1.55, 10.86, 34.1], [3.94, 11.65, 32.99], [3.23, 8.9, 32.99], [1.64, 12.4, 31.62], [0.76, 9.65, 31.62], [2.73, 10.47, 31.62], [4.44, 7.72, 31.62], [3.23, 8.85, 30.25], [3.95, 11.61, 30.26], [1.56, 10.81, 29.15], [0.86, 8.07, 29.1], [3.18, 7.29, 27.76], [3.99, 10.03, 27.79], [2.04, 9.22, 27.76], [0.35, 11.96, 27.84], [0.79, 8.05, 26.38], [1.53, 10.86, 26.45], [3.95, 0.62, 40.6], [3.2, 14.37, 40.6], [1.6, 1.44, 39.33], [0.79, 15.19, 39.33], [2.74, 16.01, 39.3], [4.42, 13.26, 39.3], [3.24, 14.43, 37.91], [3.92, 0.68, 37.91], [1.54, 16.37, 36.84], [0.86, 13.62, 36.84], [3.14, 12.86, 35.47], [4.02, 15.61, 35.47], [2.05, 14.79, 35.47], [0.35, 1.04, 35.47], [0.84, 13.61, 34.1], [1.55, 16.36, 34.1], [3.94, 0.65, 32.99], [3.23, 14.4, 32.99], [1.64, 1.4, 31.62], [0.76, 15.15, 31.62], [2.73, 15.96, 31.62], [4.44, 13.22, 31.62], [3.21, 14.35, 30.27], [3.94, 0.61, 30.26], [1.53, 16.34, 29.12], [0.86, 13.6, 29.12], [3.24, 12.79, 27.81], [3.92, 15.53, 27.87], [2.0, 14.77, 27.76], [0.29, 1.02, 27.86], [1.05, 13.49, 26.38], [1.29, 16.29, 26.37]], "largest_force_eV_per_A": 0.079}, "notes_on_the_results": {"warnings": ["The joined cell has rearranged, moving an atom of Na in Na₂Se by 1.5 Å, and another search could end elsewhere."]}, "run_times": ["structure search with the learned potential PET-MAD and D3 (156 atoms): 273 s on 16 vCPUs (AMD EPYC).", "r²SCAN+rVV10 potentials and edges of a bulk crystal in our DFT code (3 atoms): 4 s on 16 vCPUs (AMD EPYC).", "HSE06 band edges of a bulk crystal in our DFT code (3 atoms): 5 s on 16 vCPUs (AMD EPYC).", "r²SCAN+rVV10 relaxation of a slab in our DFT code, 3 runs (60 to 156 atoms): 27 to 1,011 s each on 16 vCPUs (AMD EPYC).", "r²SCAN+rVV10 single point of a slab in our DFT code, 3 runs (60 to 156 atoms): 52 to 476 s each on 16 vCPUs (AMD EPYC)."]}